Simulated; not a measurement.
{"formula": "Tl2Ra3O6", "space_group": "I4/mmm", "property": "Bader charges", "method": {"name": "r²SCAN, with Bader's analysis of the density", "program": "our DFT code", "known_error": "In our tests on over 100 crystals, our DFT code's and VASP's mean charges of an element differed by 0.01 e in the median, and by about 0.3 e at most, in perchlorates, where our DFT code's match a calculation with all the electrons."}, "notes": ["Sites are numbered by element in the order of the structure's list, and are given only where an element's atoms differ by 0.05 e or more.", "A Bader charge is not an oxidation state: in a salt it's usually smaller, and in an alloy it also counts how the atoms share the space.", "Our own script averages the atoms' charges, and gives any maximum of the density on a bond between two like atoms of a non-metal or metalloid to those atoms.", "Electrons between the atoms, as in an electride, count as an atom's unless the density has a maximum there.", "The values leave out spin–orbit coupling.", "The remaining notes are on the crystal's structure and ground state.", "Nearly all the compounds of Ra from which the hull is built are copies of like elements' compounds, so a missing competing phase is likelier than usual."], "caution": "The crystal's structure or ground state is in some doubt; see the notes after the results.", "values": {"mean_charges_e": {"Tl": 1.42, "Ra": 1.6, "O": -1.27}, "charges_of_unlike_sites_e": {"O1": -1.33, "O2": -1.24}, "mean_basin_volumes_Å3": {"Tl": 17.7, "Ra": 28.1, "O": 15.7}}, "structure": {"cell": {"a": 4.387, "c": 22.242}, "sites": [["Tl", "4e", 0, 0, 0.3981], ["Ra", "2a", 0, 0, 0], ["Ra", "4e", 0, 0, 0.1819], ["O", "4e", 0, 0, 0.3005], ["O", "8g", 0, 0.5, 0.0842]], "relaxed_in": "r²SCAN", "starting_structure": "a guess, made by putting other elements into another crystal's structure, with its cell estimated from like compounds, by learned potentials and a fit to DFT's volumes"}, "ground_state": {"method": "r²SCAN", "program": "our DFT code", "energy_above_hull_meV_per_atom": 0, "magnetic_order": "none"}, "notes_on_the_results": {"notes": ["The remaining notes are on the crystal's structure and ground state.", "The ground state's bands, in r²SCAN, touch or overlap only slightly, and that functional can close a real gap."]}, "run_times": {"this_property": ["Our DFT code, r²SCAN single point with Bader charges (11 atoms, 512 k-points): 31 s on 4 vCPUs (Intel Xeon)."]}}